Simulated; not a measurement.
{"series": "The ideal strength of rutile-type crystals in shear on (0 0 1) along [0 1 0]", "what_changes": "the crystal", "about": "These values are gathered from the members' own records, and the series may have further members that aren't given here. A pair of members is compared in the methods that have both. The methods disagree on it if two put it in opposite orders, each by more than any stated margin, and it's otherwise too close to tell if one is within that margin. Signs are counted likewise. A percentage is null where the mean size is within the margin. Agreement between methods doesn't show that they're right.", "quantities": [{"quantity": "the peak stress, in GPa", "methods_and_checks": [{"for": ["rutile-type MgF2", "rutile-type SiO2", "rutile-type TiO2", "rutile-type GeO2", "rutile-type SnO2"], "about": "The ideal strength is the first peak of the true stress against the engineering strain, along a path that keeps the cell's periodicity and the symmetry that the load leaves. It is an upper bound for a crystal with no defects, and real ones usually fail far below it. Each functional followed its own path in VASP 6.6.1 (a patched build), but any value of HSE06's is an estimate from a single point. On the cases calculated so far, the main method missed its check against published measurements, most of them taken from abstracts or at second hand: a crystal's lowest limit in shear differed from the stress at an indenter's first pop-in by 38% (1.9 GPa) at the median of 22 crystals, and was the higher in 12, and the order was right in 83% of the pairs whose measurements differ by over 30%."}, {"for": ["rutile-type RuO2", "rutile-type IrO2"], "about": "The ideal strength is the first peak of the true stress against the engineering strain, along a path that keeps the cell's periodicity and the symmetry that the load leaves. It is an upper bound for a crystal with no defects, and real ones usually fail far below it. Each functional followed its own path in VASP 6.6.1 (a patched build). On the cases calculated so far, the main method missed its check against published measurements, most of them taken from abstracts or at second hand: a crystal's lowest limit in shear differed from the stress at an indenter's first pop-in by 38% (1.9 GPa) at the median of 22 crystals, and was the higher in 12, and the order was right in 83% of the pairs whose measurements differ by over 30%."}], "members": [{"member": "rutile-type MgF2", "r2SCAN": 17.0, "PBEsol": 15.3, "RPBE": 11.9, "HSE06": 17.8}, {"member": "rutile-type SiO2", "note": "In r²SCAN the path becomes unstable at about 24.2% strain and 49.4 GPa, which is 96% of its highest stress, by a soft phonon at Γ. Beyond that the crystal would leave this path. It may fail there, or turn into a less symmetric form that carries more, which wasn't followed.", "r2SCAN": 51.4, "PBEsol": 49.1, "RPBE": 42.2, "HSE06": 51.9}, {"member": "rutile-type TiO2", "note": "In r²SCAN the path becomes unstable at about 2.3% strain and 2.97 GPa, which is 9% of its highest stress, by a soft phonon at Γ. Beyond that the crystal would leave this path. It may fail there, or turn into a less symmetric form that carries more, which wasn't followed.", "r2SCAN": 34.9, "PBEsol": 32.1, "RPBE": 31.1, "HSE06": 37.5}, {"member": "rutile-type GeO2", "note": "In r²SCAN the path becomes unstable at about 26.3% strain and 31.5 GPa, which is 91% of its highest stress, by a soft phonon at Γ. Beyond that the crystal would leave this path. It may fail there, or turn into a less symmetric form that carries more, which wasn't followed.", "r2SCAN": 34.5, "PBEsol": 31.9, "RPBE": 25.0, "HSE06": 34.4}, {"member": "rutile-type RuO2", "note": "That order isn't included.", "r2SCAN": 35.6, "PBEsol": 32.7, "RPBE": 32.6}, {"member": "rutile-type SnO2", "r2SCAN": 25.8, "PBEsol": 22.0, "RPBE": 21.8, "HSE06": 27.8}, {"member": "rutile-type IrO2", "note": "At the highest stress, r²SCAN has a state with moments of up to 0.56 μB that is 5.5 meV an atom lower. On the same structure its stress is about 38.8 GPa, against 38.7 without spin.", "r2SCAN": 38.7, "PBEsol": 35.2, "RPBE": 35.2}], "agreement": {"margin": 0.2, "all methods": {"on_each_member's_sign": {"agree": 7, "disagree": 0}, "on_each_pair's_order": {"agree": 20, "disagree": 0, "too_close_to_tell": 1}}, "PBEsol against r2SCAN": {"on_each_member's_sign": {"agree": 7, "disagree": 0}, "on_each_pair's_order": {"agree": 20, "disagree": 0, "too_close_to_tell": 1}, "mean_difference": -2.8, "mean_absolute_difference_as_percent_of_the_mean_size": 8.2, "mean_absolute_difference_in_changes_between_members_as_percent_of_their_mean_size": 6.9}, "RPBE against r2SCAN": {"on_each_member's_sign": {"agree": 7, "disagree": 0}, "on_each_pair's_order": {"agree": 21, "disagree": 0}, "mean_difference": -5.44, "mean_absolute_difference_as_percent_of_the_mean_size": 16.0, "mean_absolute_difference_in_changes_between_members_as_percent_of_their_mean_size": 24.8}, "HSE06 against r2SCAN": {"on_each_member's_sign": {"agree": 5, "disagree": 0}, "on_each_pair's_order": {"agree": 10, "disagree": 0}, "mean_difference": 1.16, "mean_absolute_difference_as_percent_of_the_mean_size": 3.7, "mean_absolute_difference_in_changes_between_members_as_percent_of_their_mean_size": 8.9}}}, {"quantity": "the strain at the peak, in per cent", "methods_and_checks": [{"for": ["rutile-type MgF2", "rutile-type SiO2", "rutile-type TiO2", "rutile-type GeO2", "rutile-type SnO2"], "about": "The ideal strength is the first peak of the true stress against the engineering strain, along a path that keeps the cell's periodicity and the symmetry that the load leaves. It is an upper bound for a crystal with no defects, and real ones usually fail far below it. Each functional followed its own path in VASP 6.6.1 (a patched build), but any value of HSE06's is an estimate from a single point. On the cases calculated so far, the main method missed its check against published measurements, most of them taken from abstracts or at second hand: a crystal's lowest limit in shear differed from the stress at an indenter's first pop-in by 38% (1.9 GPa) at the median of 22 crystals, and was the higher in 12, and the order was right in 83% of the pairs whose measurements differ by over 30%."}, {"for": ["rutile-type RuO2", "rutile-type IrO2"], "about": "The ideal strength is the first peak of the true stress against the engineering strain, along a path that keeps the cell's periodicity and the symmetry that the load leaves. It is an upper bound for a crystal with no defects, and real ones usually fail far below it. Each functional followed its own path in VASP 6.6.1 (a patched build). On the cases calculated so far, the main method missed its check against published measurements, most of them taken from abstracts or at second hand: a crystal's lowest limit in shear differed from the stress at an indenter's first pop-in by 38% (1.9 GPa) at the median of 22 crystals, and was the higher in 12, and the order was right in 83% of the pairs whose measurements differ by over 30%."}], "members": [{"member": "rutile-type MgF2", "r2SCAN": 35.0, "PBEsol": 33.7, "RPBE": 29.8}, {"member": "rutile-type SiO2", "note": "In r²SCAN the path becomes unstable at about 24.2% strain and 49.4 GPa, which is 96% of its highest stress, by a soft phonon at Γ. Beyond that the crystal would leave this path. It may fail there, or turn into a less symmetric form that carries more, which wasn't followed.", "r2SCAN": 28.0, "PBEsol": 28.0, "RPBE": 26.8}, {"member": "rutile-type TiO2", "note": "In r²SCAN the path becomes unstable at about 2.3% strain and 2.97 GPa, which is 9% of its highest stress, by a soft phonon at Γ. Beyond that the crystal would leave this path. It may fail there, or turn into a less symmetric form that carries more, which wasn't followed.", "r2SCAN": 31.5, "PBEsol": 30.8, "RPBE": 31.5}, {"member": "rutile-type GeO2", "note": "In r²SCAN the path becomes unstable at about 26.3% strain and 31.5 GPa, which is 91% of its highest stress, by a soft phonon at Γ. Beyond that the crystal would leave this path. It may fail there, or turn into a less symmetric form that carries more, which wasn't followed.", "r2SCAN": 35.0, "PBEsol": 35.0, "RPBE": 31.5}, {"member": "rutile-type RuO2", "note": "That order isn't included.", "r2SCAN": 33.7, "PBEsol": 31.5, "RPBE": 36.0}, {"member": "rutile-type SnO2", "r2SCAN": 35.0, "PBEsol": 33.2, "RPBE": 36.8}, {"member": "rutile-type IrO2", "note": "At the highest stress, r²SCAN has a state with moments of up to 0.56 μB that is 5.5 meV an atom lower. On the same structure its stress is about 38.8 GPa, against 38.7 without spin.", "r2SCAN": 35.0, "PBEsol": 35.0, "RPBE": 37.6}], "agreement": {"margin": 2.0, "all methods": {"on_each_member's_sign": {"agree": 7, "disagree": 0}, "on_each_pair's_order": {"agree": 8, "disagree": 2, "too_close_to_tell": 11}}, "PBEsol against r2SCAN": {"on_each_member's_sign": {"agree": 7, "disagree": 0}, "on_each_pair's_order": {"agree": 10, "disagree": 0, "too_close_to_tell": 11}, "mean_difference": -0.857, "mean_absolute_difference_as_percent_of_the_mean_size": 2.6, "mean_absolute_difference_in_changes_between_members_as_percent_of_their_mean_size": 39.2}, "RPBE against r2SCAN": {"on_each_member's_sign": {"agree": 7, "disagree": 0}, "on_each_pair's_order": {"agree": 9, "disagree": 0, "too_close_to_tell": 12}, "mean_difference": -0.457, "mean_absolute_difference_as_percent_of_the_mean_size": 7.1, "mean_absolute_difference_in_changes_between_members_as_percent_of_their_mean_size": 129.7}}}]}